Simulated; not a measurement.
{"material": "F-43m InAs(100) on P4₂/nmc HgI₂(001)", "family": "junctions of semiconductors and insulators", "design": {"substrate": "HgI2", "film": "InAs", "fit": 1}, "method": "One abrupt interface between two stoichiometric slabs in vacuum, at 0 K, with the film strained to the substrate. Indices are on the axes of each space group's standard setting. Each crystal was relaxed beforehand in r²SCAN+rVV10 in VASP. The learned potential PET-MAD ranked its faces and endings, and with D3 chose the arrangement, and but for magnetic metals and some other magnets set the film's thinning and inner displacements and each slab's far face, which DFT holds as they are. r²SCAN+rVV10 in our DFT code (PAW, 480 eV, dipole correction) relaxed up to 6 Å on each side of the interface, and the same atoms of each slab alone, for up to three pairs of endings. The values are those of the pair with the highest work of separation less the cost of its two cuts, which is the potential's less what the bare slabs gain in DFT. Band edges are those of the unstrained bulk crystals in HSE06, plus any spin–orbit shift from r²SCAN in VASP, lined up by the atoms' potentials in each slab's middle, and followed to the interface along any field there.", "check_against_measurements": {"summary": "The valence offsets were compared with published measurements on 103 pairs, whatever face was measured, and the conduction offsets on 40, many of them derived from measured gaps. They were 0.91 and 0.93 eV off (root mean square). Half of the valence offsets were within 0.38 eV, but 19 missed by over 1 eV, and the worst by 3.9 eV. Sorted afterwards, those with a face that is said to be made neutral by a partly filled plane, or with a warning of a field, did no better than predicting no change, and those with a gap of over 6 eV were about 1.2 eV off. The work and the dipole are unchecked. About a fifth of the library was added after this comparison: most of its magnets, ordered alloys and semimetals, every crystal of over 24 atoms, and those with Pr, Nd or a noble gas.", "properties": {"valence offset": {"bar": "missed, with a mean error in a change of 0.92 eV, against a bar of 0.35 and 1.76 for predicting no change", "least_change_taken_as_resolved": "0.95 eV"}, "conduction offset": {"bar": "missed, with a mean error in a change of 0.70 eV, against a bar of 0.35 and 1.42 for predicting no change", "least_change_taken_as_resolved": "0.95 eV"}}}, "known_limit": "Our DFT code often warns that a k-mesh, which is shifted off Γ, lacks the crystal's symmetry. For 107 bulk crystals with that warning, the HSE06 gaps were within 0.1 eV of VASP's. Its effect on the slabs is untested.", "warnings": ["Nothing tests how far the two crystals would react in time, or whether this interface could be grown. Other faces, endings or oxygen contents can give very different values."], "caution": "Some of these results are doubtful; see the notes after them.", "substrate": {"formula": "HgI2", "space_group": "P4_2/nmc", "lattice_lengths_A": [4.403, 4.403, 12.571], "face": "(001)", "cells_in_the_ending": 1, "outer_planes_before_relaxing": "I, Hg at 1.8 Å", "on_the_relaxed_bare_face": "each element's outermost atom lies at a depth of 0.0 Å for I and 1.8 Å for Hg", "hse06_gap_eV": 1.77, "r2scan_rvv10_gap_without_spin_orbit_coupling_eV": 1.47, "spin_orbit_coupling_included": true, "bare_ionisation_energy_eV": 6.25, "bare_electron_affinity_eV": 4.48}, "film": {"formula": "InAs", "space_group": "F-43m", "lattice_lengths_A": [6.088, 6.088, 6.088], "face": "(100)", "cells_in_the_ending": 2, "outer_planes_before_relaxing": "In, As₂ at 1.5 Å", "on_the_relaxed_bare_face": "each element's outermost atom lies at a depth of 0.0 Å for In and 0.1 Å for As", "note": "The lattice lengths are the unstrained crystal's, and the bare levels the strained film's.", "hse06_gap_eV": 0.29, "r2scan_rvv10_gap_without_spin_orbit_coupling_eV": 0.12, "spin_orbit_coupling_included": true, "bare_ionisation_energy_eV": 4.89, "bare_electron_affinity_eV": 4.6}, "fit": "2 cells of InAs(100) on 2 of HgI₂(001), with [001] along [110], in 38.8 Å² and 56 atoms; the film is strained by +2.3% and +2.3% in the plane and −2.7% along its normal", "values": {"valence_offset_eV": 1.76, "conduction_offset_eV": 0.28, "work_of_separation_J_per_m2": 0.34, "shortest_distance_across_A": 3.34, "interface_dipole_eV": 0.41, "alignment": "staggered (type II), with the lower conduction edge in HgI₂ and the higher valence edge in InAs"}, "standard_errors": {"valence_offset_eV": 0.2, "conduction_offset_eV": 0.2, "interface_dipole_eV": 0.2}, "definitions": {"valence_offset_eV": "The film's valence edge less the substrate's.", "conduction_offset_eV": "The film's conduction edge less the substrate's.", "work_of_separation_J_per_m2": "The energy to part the interface into two relaxed slabs, with the film still strained.", "shortest_distance_across_A": "The shortest distance between an atom of the substrate and one of the film.", "interface_dipole_eV": "How far joining raises the film's levels against the substrate's, from where a common vacuum level puts them.", "standard_errors": "Rough allowances for tied endings, a field in a slab, charge in r²SCAN's bands or a semimetal's gap on the k-mesh. They aren't statistical, and leave out the method's own error."}, "search": ["the learned potential PET-MAD, with D3's dispersion, relaxed 32 placings of 2 pairs of endings, and has a work of separation of 0.36 J/m² for this one", "HgI₂ ends, before relaxing and in one cell of its face, in I, Hg at 1.8 Å", "InAs(100) is made neutral by a partly filled outer plane, and ends, before relaxing and in 2 cells of its face, in In, As₂ at 1.5 Å"], "other_endings": ["in the same DFT with InAs ending in As, In₂ at 1.5 Å, which ranks 0.48 J/m² behind: valence offset +0.21 eV, conduction offset −1.27 eV, dipole −0.17 eV and work of separation 0.20 J/m², with a bare ionisation energy of 5.88 eV for InAs and As–I nearest across (its joined cell's furthest atom, of In, moved 0.53 Å)"], "bonding": "shortest distance across 3.34 Å (In–I, the film's atom first); contacts within 1.17 times their covalent radii and 0.7 Å of both atoms' shortest: none", "structure": {"cell_A": [[4.403, 4.403, 0.0], [-4.403, 4.403, 0.0], [0.0, 0.0, 60.48]], "symbols": "I Hg I I Hg I I Hg I I Hg I I Hg I I Hg I I Hg I I Hg I In As As In In As As In In As As In In As As In In As As In In As As In In As As In In As As In", "substrate_atoms": 24, "positions_from_the_learned_potential_A": [[-2.19, 4.4, 7.26], [-4.39, 4.4, 9.03], [0.01, 2.2, 10.8], [-2.2, 4.4, 13.45], [2.2, 2.2, 15.22], [0.0, 2.2, 16.99], [-2.2, 4.4, 19.73], [0.0, 0.0, 21.5], [0.0, 2.2, 23.27], [-2.21, 4.39, 25.92], [-2.17, 6.58, 27.66], [0.02, 2.09, 29.45], [2.22, 4.4, 7.26], [0.01, 4.4, 9.03], [0.01, 6.6, 10.8], [2.2, 4.4, 13.45], [-2.2, 2.2, 15.22], [-0.0, 6.6, 16.99], [2.2, 4.4, 19.73], [0.0, 4.4, 21.5], [-0.0, 6.6, 23.27], [2.18, 4.39, 25.92], [2.22, 6.58, 27.66], [0.02, 6.71, 29.46], [0.01, 8.77, 53.22], [0.01, 2.46, 53.13], [0.01, 6.27, 53.13], [2.2, 6.56, 51.57], [-2.19, 6.56, 51.57], [-2.2, 4.36, 50.07], [2.21, 4.36, 50.07], [0.01, 8.76, 48.61], [0.01, 4.36, 48.61], [0.01, 2.16, 47.13], [0.01, 6.56, 47.13], [2.21, 6.56, 45.65], [-2.19, 6.56, 45.65], [-2.19, 4.36, 44.17], [2.21, 4.36, 44.17], [0.01, 8.76, 42.69], [0.01, 4.36, 42.69], [0.01, 2.16, 41.21], [0.01, 6.56, 41.21], [2.21, 6.56, 39.73], [-2.19, 6.56, 39.73], [-2.19, 4.36, 38.24], [2.21, 4.36, 38.24], [0.01, 8.76, 36.76], [0.01, 4.36, 36.76], [0.0, 2.17, 35.31], [0.01, 6.56, 35.3], [2.21, 6.57, 33.81], [-2.2, 6.57, 33.81], [-2.49, 4.37, 32.27], [2.5, 4.37, 32.27], [0.0, 4.36, 31.94]], "relaxed_positions_A": [[-2.19, 4.4, 7.26], [-4.39, 4.4, 9.03], [0.01, 2.2, 10.8], [-2.2, 4.4, 13.45], [2.2, 2.2, 15.22], [0.0, 2.2, 16.99], [-2.2, 4.4, 19.73], [0.0, 0.0, 21.5], [0.0, 2.2, 23.27], [-2.2, 4.38, 25.94], [-2.17, 6.58, 27.7], [0.02, 2.06, 29.48], [2.22, 4.4, 7.26], [0.01, 4.4, 9.03], [0.01, 6.6, 10.8], [2.2, 4.4, 13.45], [-2.2, 2.2, 15.22], [0.0, 6.6, 16.99], [2.2, 4.4, 19.73], [0.0, 4.4, 21.5], [0.0, 6.6, 23.27], [2.19, 4.39, 25.94], [2.22, 6.58, 27.71], [0.02, 6.72, 29.49], [0.01, 8.77, 53.23], [0.01, 2.46, 53.14], [0.0, 6.28, 53.14], [2.2, 6.57, 51.58], [-2.19, 6.56, 51.58], [-2.2, 4.36, 50.08], [2.21, 4.36, 50.09], [0.01, 8.77, 48.62], [0.01, 4.37, 48.62], [0.01, 2.17, 47.14], [0.01, 6.57, 47.14], [2.21, 6.57, 45.66], [-2.2, 6.57, 45.66], [-2.2, 4.37, 44.18], [2.21, 4.37, 44.18], [0.01, 8.77, 42.7], [0.01, 4.37, 42.7], [0.01, 2.17, 41.22], [0.01, 6.57, 41.22], [2.21, 6.57, 39.74], [-2.2, 6.57, 39.74], [-2.2, 4.37, 38.26], [2.21, 4.37, 38.26], [0.01, 8.77, 36.78], [0.01, 4.37, 36.78], [0.01, 2.17, 35.3], [0.01, 6.56, 35.3], [2.21, 6.57, 33.8], [-2.2, 6.57, 33.8], [-2.48, 4.37, 32.24], [2.5, 4.37, 32.24], [0.01, 4.37, 31.9]], "largest_force_eV_per_A": 0.03}, "notes_on_the_results": {"warnings": ["InAs's bare levels, and so the dipole, are those of its partly filled plane, and may be far from a real surface's. So may the line-up, where the crystals hardly bond.", "r²SCAN all but closes InAs's gap, so its edges are less sure.", "In r²SCAN's narrower gaps the two crystals' bands overlap, so charge that passes between them may make the offsets too small.", "Alone, the slab of InAs has rearranged, moving an atom of In by 1.2 Å, much as in the joined cell. Its bare levels are that slab's, and the work is measured against it."]}, "run_times": ["structure search with the learned potential PET-MAD and D3 (56 atoms): 143 s on 16 vCPUs (AMD EPYC).", "r²SCAN+rVV10 potentials and edges of a bulk crystal in our DFT code, 2 runs (2 to 6 atoms): 4 to 5 s each on 16 vCPUs (AMD EPYC).", "HSE06 band edges of a bulk crystal in our DFT code, 2 runs (2 to 6 atoms): 6 to 13 s each on 16 vCPUs (AMD EPYC).", "r²SCAN+rVV10 relaxation of a slab in our DFT code, 5 runs (24 to 56 atoms): 27 to 270 s each on 16 vCPUs (AMD EPYC, Intel Xeon).", "r²SCAN+rVV10 single point of a slab in our DFT code, 5 runs (24 to 56 atoms): 19 to 114 s each on 16 vCPUs (AMD EPYC)."]}